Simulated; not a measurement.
{"series": "Reactions of RhH2Cl in the gas: exchange at Rh–Cl", "what_changes": "the other molecule", "about": "These values are gathered from the members' own records, and the series may have further members that aren't given here. A pair of members is compared in the methods that have both. The methods disagree on it if two put it in opposite orders, each by more than any stated margin, and it's otherwise too close to tell if one is within that margin. Signs are counted likewise. A percentage is null where the mean size is within the margin. Agreement between methods doesn't show that they're right.", "quantities": [{"quantity": "the reaction's enthalpy at 298 K, in kJ/mol", "methods_and_checks": ["Single points in def2-TZVPD in PySCF, on ωB97X-D3(BJ) structures (or in a few cases ωB97X-V's) that the learned potential OrbMol-v2 proposed, with harmonic thermal terms. Each is one reaction of free molecules in the gas, which was listed by rule, and the pair may react faster in another way. Against measurements on small molecules, ωB97M-V missed three of our five marks. Its reaction enthalpies are off by 7 kJ/mol on average (8%) in 27 cases with no transition metal, which passed, and by 20 (24%) in 14 with one, which missed. Its 16 rates of abstraction are off threefold on average, which passed. Its 12 other rates are off twentyfold, and their changes between like cases by 106%, which missed. The worst are its only two of transition metals: Ti(NMe2)4 with NH3 is ten million times too slow, for no known reason, and Fe(CO)4 with H2, which changes spin, 20,000 times too fast. Its 20 activation energies are off by 7 kJ/mol (42%), which missed. In that order CCSD(T), which lacks that Ti case, is off by 6%, 16%, elevenfold, eightfold and 21%. Four more cases have no calculated rate. Nearly all the rates are of silanes and germanes, and none is of Mo, W, Ru, Rh or Ir, nor of an exchange between centres, a silylation, an addition to an oxo or a transfer of O."], "members": [{"member": "RhH2Cl + AlH3 → RhH3 + AlH2Cl", "note": "Its own record has doubts.", "ωB97M-V": -126.0, "PW6B95-D3(BJ)": -123.9, "PBE0-D3(BJ)": -127.4, "r²SCAN-D4": -128.8}, {"member": "RhH2Cl + BH3 → RhH3 + BH2Cl", "note": "Its own record has doubts.", "ωB97M-V": -61.8, "PW6B95-D3(BJ)": -62.2, "PBE0-D3(BJ)": -67.2, "r²SCAN-D4": -64.8}, {"member": "RhH2Cl + H2 → RhH3 + HCl", "ωB97M-V": 24.8, "PW6B95-D3(BJ)": 29.5, "PBE0-D3(BJ)": 22.2, "r²SCAN-D4": 30.3}, {"member": "RhH2Cl + SiH4 → RhH3 + SiH3Cl", "ωB97M-V": -49.7, "PW6B95-D3(BJ)": -46.6, "PBE0-D3(BJ)": -51.0, "r²SCAN-D4": -48.7}], "agreement": {"margin": 4.0, "all methods": {"on_each_member's_sign": {"agree": 4, "disagree": 0}, "on_each_pair's_order": {"agree": 6, "disagree": 0}}, "PW6B95-D3(BJ) against ωB97M-V": {"on_each_member's_sign": {"agree": 4, "disagree": 0}, "on_each_pair's_order": {"agree": 6, "disagree": 0}, "mean_difference": 2.37, "mean_absolute_difference_as_percent_of_the_mean_size": 3.9, "mean_absolute_difference_in_changes_between_members_as_percent_of_their_mean_size": 3.5}, "PBE0-D3(BJ) against ωB97M-V": {"on_each_member's_sign": {"agree": 4, "disagree": 0}, "on_each_pair's_order": {"agree": 6, "disagree": 0}, "mean_difference": -2.68, "mean_absolute_difference_as_percent_of_the_mean_size": 4.1, "mean_absolute_difference_in_changes_between_members_as_percent_of_their_mean_size": 2.9}, "r²SCAN-D4 against ωB97M-V": {"on_each_member's_sign": {"agree": 4, "disagree": 0}, "on_each_pair's_order": {"agree": 6, "disagree": 0}, "mean_difference": 0.175, "mean_absolute_difference_as_percent_of_the_mean_size": 4.7, "mean_absolute_difference_in_changes_between_members_as_percent_of_their_mean_size": 6.3}}}]}